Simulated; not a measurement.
{"formula": "Tl2ScNb6Cl18", "space_group": "R-3", "property": "orbital make-up of the electronic states", "method": {"name": "r²SCAN, with Löwdin's projections of the states", "program": "our DFT code", "known_error": "In our tests on 61 crystals, our DFT code and VASP agreed within 0.05 eV on a centre and 1 point on a share nine times in ten, but another choice of orbitals often changes a share by 10 to 60% of itself, and typically moves a centre by 0.1 eV, or by 0.3 for an early metal's d and 0.7 for a metal's p."}, "notes": ["Our DFT code projects the states on free atoms' orbitals, made orthogonal by Löwdin's method, and our own script averages over energy, so counts and shares are approximate.", "A shell's centre is the mean energy of the middle 80% of its filled states, over all its element's atoms, and its marks are the means around their 10% and 90% points. Its count includes its share of the bonds, so a formally empty shell has one too.", "Energies are from the valence-band top, and states are counted down to −17 eV. A shell may have gaps between its marks, so its centre is a mean and needn't be a level. Weight in a distant band can pull a mark far out, and the centre too.", "The shares of the highest filled and the lowest empty state are means over any states that are degenerate with them. Those within 0.3 eV can differ, since a flatter band nearby can outweigh that state.", "The rest of the states lies in shells that aren't named, such as most elements' outer s, or in no orbital, as between the atoms. Most metals' empty p shells aren't projected on, so their neighbours' counts and shares take in part of that weight.", "The d shell of Sc is wide enough to take in part of the neighbours' states, so its weight in the filled states can be too high.", "These states are calculated without spin–orbit coupling, which would split Tl 6p.", "The remaining notes are on the crystal's structure and ground state.", "r²SCAN can choose the wrong magnetic order, or give one to a crystal that really has none."], "caution": "The crystal's structure or ground state is in some doubt; see the notes after the results.", "values": {"filled_shells": {"Tl 6s": {"electrons_per_atom": 2.0, "centre_eV": -6.04, "lower_mark_eV": -7.6, "upper_mark_eV": -4.1}, "Tl 6p": {"electrons_per_atom": 0.5, "centre_eV": -5.45, "lower_mark_eV": null, "upper_mark_eV": -1.8}, "Sc 3d": {"electrons_per_atom": 1.4, "centre_eV": null, "lower_mark_eV": null, "upper_mark_eV": -3.9}, "Nb 4d": {"electrons_per_atom": 3.7, "centre_eV": -3.59, "lower_mark_eV": -6.8, "upper_mark_eV": -1.3}, "Cl 3p": {"electrons_per_atom": 5.4, "centre_eV": -5.25, "lower_mark_eV": -6.9, "upper_mark_eV": -3.7}}, "shares_within_0.3_eV_of_the_valence_band_top_percent": {"Nb 4d": 77, "Cl 3p": 19, "Tl 6p": 1, "the rest": 3}, "shares_within_0.3_eV_of_the_conduction_band_bottom_percent": {"Nb 4d": 79, "Cl 3p": 14, "Tl 6p": 3, "Sc 3d": 1, "the rest": 3}, "shares_of_the_highest_filled_state_percent": {"Nb 4d": 77, "Cl 3p": 20, "the rest": 2}, "shares_of_the_lowest_empty_state_percent": {"Nb 4d": 80, "Cl 3p": 12, "Tl 6p": 5, "the rest": 3}, "other_spins_edge_below_the_valence_band_top_eV": 0.65, "other_spins_edge_above_the_conduction_band_bottom_eV": 0.1, "top_and_bottom_have_opposite_spins": false}, "structure": {"cell": {"a": 9.3, "c": 25.281}, "sites": [["Tl", "6c", 0, 0, 0.2797], ["Sc", "3a", 0, 0, 0], ["Nb", "18f", 0.0462, 0.2023, 0.5449], ["Cl", "18f", 0.0267, 0.234, 0.9427], ["Cl", "18f", 0.0449, 0.2435, 0.1679], ["Cl", "18f", 0.0531, 0.2338, 0.3889]], "relaxed_in": "r²SCAN", "starting_structure": "a guess, made by putting other elements into another crystal's structure, and relaxing or resizing it with learned potentials"}, "ground_state": {"method": "r²SCAN", "program": "our DFT code", "energy_above_hull_meV_per_atom": 3, "magnetic_order": "ferromagnetic", "kind_of_order_is_decided_in_this_method": false}, "notes_on_the_results": {"notes": ["Part of Sc 3d lies far down, among the s bands, which pull its lower mark down to −13.4 eV, and can pull its centre too, which comes out at −5.54 eV, so neither is given as a value.", "Part of Tl 6p lies far down, among the s bands, which pull its lower mark down to −9.1 eV, so that isn't given as a value.", "The remaining notes are on the crystal's structure and ground state.", "In r²SCAN, a gap as narrow as this crystal's is often half the real one, or less."]}, "run_times": {"this_property": ["Our DFT code, r²SCAN single point with density of states (27 atoms, 4×4×4 k-mesh, 8×8×8 k-mesh for the density of states, spin-polarised): 3.3 min on 16 vCPUs (Intel Xeon)."]}}